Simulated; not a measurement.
{"series": "Adsorption of the compounds SiX4 on Si(111), with one Cl on each top Si atom, beyond DFT", "what_changes": "the ligands", "about": "These values are gathered from the members' own records, and the series may have further members that aren't given here. A pair of members is compared in the methods that have both. The methods disagree on it if two put it in opposite orders, each by more than any stated margin, and it's otherwise too close to tell if one is within that margin. Signs are counted likewise. A percentage is null where the mean size is within the margin. Agreement between methods doesn't show that they're right.", "quantities": [{"quantity": "adsorption energy, in eV", "methods_and_checks": ["Plane-wave PAW DFT, with one adsorbate in a periodic slab's cell. A learned potential proposed the poses, r²SCAN+rVV10 relaxed the best, and the other functionals took its lowest structure, which they relaxed again on metals and left as it was elsewhere, so another form may be lower in them. Each value is for the lowest structure found in which the adsorbate stays whole, counted from the clean slab and the free adsorbate, and is negative for binding. A member that reacted in every start, or in effect in its lowest structure, is missing. Reactions weren't searched for and no barrier was calculated, so a member with no remark on a lower product may be only metastable too. Members can also differ in their cell, as each one's coverage shows, and unlike surfaces in their slab's thickness and in how fully they're ended. The methods beyond DFT are single points on r²SCAN+rVV10's structures. The RPA takes the whole slab and PBEsol's orbitals, and rSE adds renormalised single excitations. A CCSD(T)-corrected value is RPA+rSE's on the slab, or failing that r²SCAN+rVV10's, plus CCSD(T)'s difference from it on a capped cluster."], "members": [{"member": "SiH4", "note": "0.9 per nm²; no bond to the surface; in r²SCAN+rVV10 its class is unchecked against measurements; in CCSD(T) its class is unchecked against measurements", "CCSD(T)-corrected": -0.14, "RPA+rSE": -0.14, "RPA": -0.11, "r²SCAN+rVV10": -0.14, "rev-vdW-DF2": -0.14, "RPBE-D3": -0.14, "HSE06-D3": -0.18, "ωB97M-V": -0.16}, {"member": "SiCl4", "note": "0.9 per nm²; no bond to the surface; in r²SCAN+rVV10 its class is unchecked against measurements; in CCSD(T) its class is unchecked against measurements", "CCSD(T)-corrected": -0.31, "RPA+rSE": -0.3, "RPA": -0.25, "r²SCAN+rVV10": -0.3, "rev-vdW-DF2": -0.28, "RPBE-D3": -0.27, "HSE06-D3": -0.37, "ωB97M-V": -0.35}], "agreement": {"margin": 0.05, "all methods": {"on_each_member's_sign": {"agree": 2, "disagree": 0}, "on_each_pair's_order": {"agree": 1, "disagree": 0}}, "RPA+rSE against CCSD(T)-corrected": {"on_each_member's_sign": {"agree": 2, "disagree": 0}, "on_each_pair's_order": {"agree": 1, "disagree": 0}, "mean_difference": 0.005, "mean_absolute_difference_as_percent_of_the_mean_size": 2.2, "mean_absolute_difference_in_changes_between_members_as_percent_of_their_mean_size": 5.9}, "RPA against CCSD(T)-corrected": {"on_each_member's_sign": {"agree": 2, "disagree": 0}, "on_each_pair's_order": {"agree": 1, "disagree": 0}, "mean_difference": 0.045, "mean_absolute_difference_as_percent_of_the_mean_size": 20.0, "mean_absolute_difference_in_changes_between_members_as_percent_of_their_mean_size": 17.6}, "r²SCAN+rVV10 against CCSD(T)-corrected": {"on_each_member's_sign": {"agree": 2, "disagree": 0}, "on_each_pair's_order": {"agree": 1, "disagree": 0}, "mean_difference": 0.005, "mean_absolute_difference_as_percent_of_the_mean_size": 2.2, "mean_absolute_difference_in_changes_between_members_as_percent_of_their_mean_size": 5.9}, "rev-vdW-DF2 against CCSD(T)-corrected": {"on_each_member's_sign": {"agree": 2, "disagree": 0}, "on_each_pair's_order": {"agree": 1, "disagree": 0}, "mean_difference": 0.015, "mean_absolute_difference_as_percent_of_the_mean_size": 6.7, "mean_absolute_difference_in_changes_between_members_as_percent_of_their_mean_size": 17.6}, "RPBE-D3 against CCSD(T)-corrected": {"on_each_member's_sign": {"agree": 2, "disagree": 0}, "on_each_pair's_order": {"agree": 1, "disagree": 0}, "mean_difference": 0.02, "mean_absolute_difference_as_percent_of_the_mean_size": 8.9, "mean_absolute_difference_in_changes_between_members_as_percent_of_their_mean_size": 23.5}, "HSE06-D3 against CCSD(T)-corrected": {"on_each_member's_sign": {"agree": 2, "disagree": 0}, "on_each_pair's_order": {"agree": 1, "disagree": 0}, "mean_difference": -0.05, "mean_absolute_difference_as_percent_of_the_mean_size": 22.2, "mean_absolute_difference_in_changes_between_members_as_percent_of_their_mean_size": 11.8}, "ωB97M-V against CCSD(T)-corrected": {"on_each_member's_sign": {"agree": 2, "disagree": 0}, "on_each_pair's_order": {"agree": 1, "disagree": 0}, "mean_difference": -0.03, "mean_absolute_difference_as_percent_of_the_mean_size": 13.3, "mean_absolute_difference_in_changes_between_members_as_percent_of_their_mean_size": 11.8}}}]}